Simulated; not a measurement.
{"reaction": "Rh(CH2CHCH2)3 + PH3 → Rh(CH2CHCH2)2(PH2) + CH3CHCH2", "what": "Protolysis in the gas: the PH2 of PH3 takes the place of CH2CHCH2 on Rh, and that leaves with its H.", "abbreviations": {"CH2CHCH2": "allyl"}, "about": "One reaction of two uncharged molecules in the gas. The first is a precursor for atomic layer or chemical vapour deposition, a fragment of one or the product of its earlier exchanges, and the other a co-reactant, etchant, by-product or radical that it may meet. Such reactions run where doses overlap, and are only analogues of those on a surface. The reaction was listed by rule, so the same pair may react faster in another way, and its molecules may never have been made. Each is taken as a monomer, though some, such as BH3 and many of Al's, dimerise. Formulas show which atoms are joined, and no multiple bonds.", "method": {"program": "PySCF 2.15.1, in Gaussian basis sets with density fitting. Elements beyond Kr have scalar-relativistic core potentials, and lighter ones no relativity.", "search": "The learned potential OrbMol-v2 searched each molecule's shapes, conformers and spins. It sought the path from random guesses with the bonds half made, and by drawing the free molecules together, and followed each saddle down on both sides. Isomers of one complex are taken to interconvert freely.", "structures": "The lowest few forms of each molecule and the lowest path's saddles were relaxed in ωB97X-D3(BJ), in def2-TZVP with def2-SVP on C and H. So were that path's intermediates, and the reactants' complex and the deepest one where the potential binds them by over 34 kJ/mol, in one whole spin. That functional also gave the harmonic vibrations (by finite differences), the dipoles, the Mayer bond orders and the Hirshfeld charges, whose free atoms are spherical, spin-restricted Hartree–Fock ones.", "energies": "Single points on those structures in def2-TZVPD, with no counterpoise correction. ωB97M-V is the main method, and each molecule has the spin that is lowest in it. Open shells are unrestricted, and so is a singlet saddle, pair's complex or molecule with a partly filled d shell, where ωB97X-D3(BJ) finds that lower. Those states were tested for stability only in that functional, from which the others start. The d⁰ molecules of Cr, Ru and Os were tested too, unless a doubt says otherwise, but are taken as open shells only where all four functionals prefer that by 8 kJ/mol or more, since exact exchange favours it. Other singlet molecules are restricted and untested. r²SCAN has no exact exchange, and usually puts barriers too low. Spin–orbit coupling is left out, but for the levels of free O, OH and halogen atoms, which are from separate first-order PBE0 runs in our DFT code.", "thermal_terms": "Ideal gases at 1 bar, of rigid rotors with unscaled harmonic vibrations, each in one conformer. The entropy of modes under about 100 cm⁻¹ is damped by Grimme's formula. All the methods share these terms.", "rates": "Transition-state theory from the free reactants over each saddle, with Eckart's tunnelling. That is in series with their meeting, as hard spheres 5 Å across, and with the products' parting, by detailed balance with such a meeting (or for a single product, with its falling apart at kT/h). They're forward rates, in the limit of high pressure, with any complex in a steady state. An error of 10 kJ/mol changes one eightfold at 300 °C. The shared entropies' error can be tenfold too, and isn't in the spread."}, "known_errors": ["Against measurements on small molecules, ωB97M-V missed three of our five marks. Its reaction enthalpies are off by 7 kJ/mol on average (8%) in 27 cases with no transition metal, which passed, and by 20 (24%) in 14 with one, which missed. Its 16 rates of abstraction are off threefold on average, which passed. Its 12 other rates are off twentyfold, and their changes between like cases by 106%, which missed. The worst are its only two of transition metals: Ti(NMe2)4 with NH3 is ten million times too slow, for no known reason, and Fe(CO)4 with H2, which changes spin, 20,000 times too fast. Its 20 activation energies are off by 7 kJ/mol (42%), which missed. In that order CCSD(T), which lacks that Ti case, is off by 6%, 16%, elevenfold, eightfold and 21%. Four more cases have no calculated rate. Nearly all the rates are of silanes and germanes, and none is of Mo, W, Ru, Rh or Ir, nor of an exchange between centres, a silylation, an addition to an oxo or a transfer of O.", "In 47 random cases with a rate, most of them small, a separate search from other random starts gave one over ten times higher in 1 (2%), by 300,000 times, and over ten times lower in 2.", "DFT refines only the potential's lowest saddle for a stage, unless that fails. "], "molecules": {"Rh(CH2CHCH2)3": {"spin": "singlet", "reacting_bonds": ["Rh–C 2.13 Å, order 0.49; summed over that group's 3 donor atoms, 1.77"], "charges_e": ["Rh +0.39"], "dipole_D": 0.42, "symmetry_number": 1}, "PH3": {"spin": "singlet", "reacting_bonds": ["H–P 1.42 Å, order 0.98"], "dipole_D": 0.72, "symmetry_number": 3}, "Rh(CH2CHCH2)2(PH2)": {"spin": "singlet", "reacting_bonds": ["Rh–P 2.27 Å, order 0.99"], "charges_e": ["Rh +0.28"], "dipole_D": 1.97, "symmetry_number": 1}, "CH3CHCH2": {"spin": "singlet", "reacting_bonds": ["H–C 1.10 Å, order 0.96"], "dipole_D": 0.39, "symmetry_number": 1}}, "reaction_enthalpy_at_298_K_kJ_mol": {"ωB97M-V": -12.3, "PW6B95-D3(BJ)": -21.5, "PBE0-D3(BJ)": -21.1, "r²SCAN-D4": -15.7, "range": "9.2 kJ/mol, 52% of their mean size", "signs": "agree"}, "of_which_zero_point_kJ_mol": 4.8, "reaction_entropy_at_298_K_J_mol_K": 42.6, "ωB97M-V_reaction_free_energy_at_1_bar_kJ_mol": {"100 °C": -28.0, "200 °C": -32.1, "300 °C": -36.0, "400 °C": -39.9}, "paths": [{"whole_spin": "singlet", "tries": 256, "path": "The lowest found. A lower one may exist.", "stages": [{"saddle_between": "the reactants' complex and the products' complex, by descents on the potential, whose saddle is like this one", "imaginary_mode_cm-1": "1405i", "enthalpy_over_the_free_reactants_at_298_K_kJ_mol": {"ωB97M-V": 50.0, "PW6B95-D3(BJ)": 37.6, "PBE0-D3(BJ)": 14.8, "r²SCAN-D4": 13.6, "range": "36.4 kJ/mol, 126% of their mean size", "signs": "agree"}, "of_which_zero_point_kJ_mol": 0.1, "entropy_at_298_K_J_mol_K": -161.4, "parting": ["Rh–C 2.29 Å, order 0.55; summed over that group's 3 donor atoms, 0.68", "H–P 1.71 Å, order 0.48"], "forming": ["Rh–P 2.27 Å, order 0.84", "H–C 1.40 Å, order 0.46"], "charge_on_the_first_reactants_atoms_e": -0.01, "structure_Å": "Rh 0.00 0.00 0.00; C 0.68 1.27 1.72; H 1.59 0.78 2.09; H 0.73 2.36 1.64; C -0.58 0.67 1.95; H -1.47 1.30 1.92; C -0.73 -0.74 1.89; H -1.75 -1.14 1.95; H 0.04 -1.39 2.31; C 1.82 -3.13 -0.98; H 1.69 -3.75 -0.09; H 2.16 -3.67 -1.88; C 2.24 -1.81 -0.80; H 2.63 -1.29 -1.69; C 2.03 -1.01 0.34; H 2.65 -0.11 0.40; H 1.92 -1.54 1.29; C -1.58 1.17 -0.91; H -2.26 1.73 -0.26; H -2.09 0.59 -1.69; C -0.30 1.73 -1.19; H 0.02 2.64 -0.68; C 0.66 0.95 -1.87; H 0.35 0.28 -2.68; H 1.68 1.32 -1.94; P -0.88 -1.81 -1.05; H -2.13 -2.26 -0.57; H 0.46 -2.86 -1.17; H -1.29 -1.57 -2.39"}], "lowest_complexes_found": [{"what": "the products' complex", "enthalpy_over_the_free_reactants_at_298_K_kJ_mol": {"ωB97M-V": -44.8, "PW6B95-D3(BJ)": -46.9, "PBE0-D3(BJ)": -52.5, "r²SCAN-D4": -48.0, "range": "7.7 kJ/mol, 16% of their mean size", "signs": "agree"}, "entropy_at_298_K_J_mol_K": -155.6, "parting": ["Rh–C 2.22 Å, order 0.56; summed over that group's 3 donor atoms, 1.01", "H–P 4.23 Å, order 0.00"], "forming": ["Rh–P 2.36 Å, order 0.90", "H–C 1.10 Å, order 0.96"], "charge_on_the_first_reactants_atoms_e": 0.19}]}], "rates": {"°C": [100, 200, 300, 400], "log10_rate_constant_cm3_per_molecule_and_s": {"ωB97M-V": [-21.2, -19.8, -18.8, -18.1], "PW6B95-D3(BJ)": [-19.5, -18.5, -17.7, -17.1], "PBE0-D3(BJ)": [-16.4, -16.0, -15.6, -15.4], "r²SCAN-D4": [-16.2, -15.9, -15.5, -15.3], "range": [5.0, 3.9, 3.3, 2.8]}, "ωB97M-V_log10_chance_per_collision": [-11.8, -10.5, -9.5, -8.8], "ωB97M-V_limited_at_300_°C_by": "a saddle", "ωB97M-V_tunnelling_factor_at_the_highest_saddle": [4.3, 2.4, 1.8, 1.5]}, "run_times": ["search over shapes, conformers and spins, with the learned potential OrbMol-v2 (25 atoms): 241 s on 16 vCPUs (AMD EPYC).", "ωB97X-D3(BJ) relaxations and vibrations, and single points in four functionals, in PySCF, 2 runs (20 to 25 atoms): 2,402 to 2,742 s each on 8 vCPUs (AMD EPYC).", "search over shapes, conformers and spins, with the learned potential OrbMol-v2, 3 runs (4 to 20 atoms): 14 to 148 s each on 4 vCPUs (AMD EPYC, Intel Xeon).", "ωB97X-D3(BJ) relaxations and vibrations, and single points in four functionals, in PySCF, 2 runs (4 to 9 atoms): 21 to 117 s each on 4 vCPUs (AMD EPYC).", "search for a reaction's path, with the learned potential OrbMol-v2, 2 runs (29 atoms): 1,509 to 1,549 s each on 16 vCPUs (AMD EPYC, Intel Xeon).", "ωB97X-D3(BJ) saddle search and vibrations, and single points in four functionals, in PySCF (29 atoms): 2,726 s on 16 vCPUs (AMD EPYC).", "ωB97X-D3(BJ) relaxation of a complex, its vibrations, and single points in four functionals, in PySCF (29 atoms): 2,586 s on 16 vCPUs (AMD EPYC)."]}